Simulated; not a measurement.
{"formula": "ScPd3Au4", "space_group": "Immm", "property": "plasma frequency and Fermi velocity", "method": {"name": "r²SCAN", "program": "The DFT code and BoltzTraP2 26.3.1", "known_error": "In our tests on 28 metals, its plasma frequencies missed the measured ones by 13% in the median and were mostly too high, most of all in the magnets Fe and FeSn, at 1.7 and 2.6 times the measured."}, "notes": ["BoltzTraP2 interpolated the bands from 627 irreducible k-points. The sums over the Fermi surface are at 300 K, without spin–orbit coupling. The plasma frequency is Drude's, unscreened. All electrons are taken to have one mean free path λ, which isn't calculated. Correlations that make electrons heavier are left out."], "structure": {"cell": {"a": 3.945, "b": 4.076, "c": 16.541}, "sites": [["Sc", "2a", 0, 0, 0], ["Pd", "2c", 0.5, 0.5, 0], ["Pd", "4j", 0.5, 0, 0.1209], ["Au", "4i", 0, 0, 0.2534], ["Au", "4j", 0.5, 0, 0.3784]], "relaxed_in": "r²SCAN", "starting_structure": "a guess, made by putting other elements into another crystal's structure, and relaxing or resizing it with learned potentials"}, "values": {"plasma_frequency_eV": 4.6, "rms_fermi_velocity_1e5_m_per_s": 5.92, "resistivity_times_mean_free_path_1e-16_ohm_m2": 15.0, "lowest_plasma_frequency_eV": 3.82, "highest_plasma_frequency_eV": 5.15, "resistivity_times_mean_free_path_along_best_axis_1e-16_ohm_m2": 12.6, "resistivity_times_mean_free_path_along_worst_axis_1e-16_ohm_m2": 21.1}, "ground_state": {"method": "r²SCAN", "program": "dft", "energy_above_hull_meV_per_atom": 6, "magnetic_order": "none"}, "notes_on_the_results": {"notes": ["The plasma frequency is 5.15 eV along a, 4.73 along b and 3.82 along c, with a root mean square of 4.60. On their own k-mesh, these sums have 0.38 states per eV and atom at the Fermi level.", "The resistivity times λ is 12.6 × 10⁻¹⁶ Ω m² along a, 13.6 along b and 21.1 along c, with a harmonic mean of 15.0."]}, "run_times": {"this_property": ["r²SCAN single point with band energies (8 atoms, 320 k-points, bands at 98 k-points): 19 s on 4 vCPUs (AMD EPYC).", "r²SCAN single point with band energies, 4 runs (8 atoms, 320 k-points): from 7 s (bands at 282 k-points) to 18 s (bands at 320 k-points) on 16 vCPUs (AMD EPYC), summing to 48 s.", "BoltzTraP2, band interpolation and Boltzmann transport, 3 runs (8 atoms, 5 bands): from 10 s (98 irreducible k-points) to 13 s (627 irreducible k-points) on 4 vCPUs (AMD EPYC), summing to 35 s.", "Together these used 16 vCPU-minutes."]}}